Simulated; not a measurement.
{"formula": "Bi2ZnF12", "space_group": "P-1", "property": "Bader charges", "method": {"name": "r²SCAN+rVV10, with Bader's analysis of the density", "program": "our DFT code", "known_error": "In our tests on over 100 crystals, our DFT code's and VASP's mean charges of an element differed by 0.01 e in the median, and by about 0.3 e at most, in perchlorates, where our DFT code's match a calculation with all the electrons."}, "notes": ["Sites are numbered by element in the order of the structure's list, and are given only where an element's atoms differ by 0.05 e or more.", "A Bader charge is not an oxidation state: in a salt it's usually smaller, and in an alloy it also counts how the atoms share the space.", "Our own script averages the atoms' charges, and gives any maximum of the density on a bond between two like atoms of a non-metal or metalloid to those atoms.", "The values leave out spin–orbit coupling.", "The remaining notes are on the crystal's structure and ground state.", "The gap of a halide in r²SCAN+rVV10 is typically 25 to 35% too narrow, by our tests."], "structure": {"cell": {"a": 4.99, "b": 5.457, "c": 8.587, "alpha": 74.2, "beta": 89.67, "gamma": 63.41}, "sites": [["Bi", "2i", 0.2636, 0.518, 0.7262], ["Zn", "1a", 0, 0, 0], ["F", "2i", 0.0074, 0.2577, 0.127], ["F", "2i", 0.0521, 0.2469, 0.4632], ["F", "2i", 0.0594, 0.2593, 0.8004], ["F", "2i", 0.4497, 0.7513, 0.0583], ["F", "2i", 0.4444, 0.7496, 0.38], ["F", "2i", 0.4662, 0.7589, 0.7134]], "relaxed_in": "r²SCAN+rVV10", "starting_structure": "a guess, made by putting other elements into another crystal's structure, and relaxing or resizing it with learned potentials"}, "values": {"mean_charges_e": {"Bi": 3.01, "Zn": 1.58, "F": -0.63}, "charges_of_unlike_sites_e": {"F1": -0.67, "F2": -0.58, "F3": -0.67, "F4": -0.68, "F5": -0.6, "F6": -0.59}, "mean_basin_volumes_Å3": {"Bi": 11.7, "Zn": 8.3, "F": 14.0}}, "ground_state": {"method": "r²SCAN+rVV10", "program": "our DFT code", "energy_above_hull_meV_per_atom": 0, "magnetic_order": "none"}, "run_times": {"this_property": ["Our DFT code, r²SCAN+rVV10 single point with Bader charges (15 atoms, 224 k-points): 14 s on 16 vCPUs (AMD EPYC)."]}}